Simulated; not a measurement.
{"formula": "CrRh4Zn3", "space_group": "P4/mmm", "property": "altermagnetism and spin splitting", "method": {"name": "r²SCAN", "program": "dft", "known_error": "Its classing of a given order agreed with a second analysis for all 137 antiferromagnets in our tests, so it is as sure as the calculated order and structure."}, "notes": ["In the calculated order, spins are opposed in all of the Cr–Cr pairs at 4.21 Å and in none at 5.96 Å. The real crystal's pattern can be another.", "The remaining notes are on the crystal's structure and ground state.", "r²SCAN can give a metal moments that are too large, or that the real one lacks, and can choose the wrong order."], "values": {"is_altermagnet": false, "largest_spin_moment_within_a_sphere_μB": 2.56}, "structure": {"cell": {"a": 4.215, "c": 5.998}, "sites": [["Cr", "1a", 0, 0, 0], ["Rh", "4i", 0, 0.5, 0.2488], ["Zn", "1b", 0, 0, 0.5], ["Zn", "1c", 0.5, 0.5, 0], ["Zn", "1d", 0.5, 0.5, 0.5]], "relaxed_in": "r²SCAN", "starting_structure": "a guess, made by putting other elements into another crystal's structure, and relaxing or resizing it with learned potentials"}, "ground_state": {"method": "r²SCAN", "program": "dft", "energy_above_hull_meV_per_atom": 0, "magnetic_order": "antiferromagnetic"}, "notes_on_the_results": {"notes": ["It isn't an altermagnet, since a translation takes one spin's atoms to the other's, which makes the two spins' bands the same at every k-point. None of the orders that were searched is one."]}}